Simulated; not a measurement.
{"formula": "Ca6Ge5N2", "space_group": "Pmmn", "property": "Bader charges", "method": {"name": "r²SCAN, with Bader's analysis of the density", "program": "our DFT code", "known_error": "In our tests on over 100 crystals, our DFT code's and VASP's mean charges of an element differed by 0.01 e in the median, and by about 0.3 e at most, in perchlorates, where our DFT code's match a calculation with all the electrons."}, "notes": ["Sites are numbered by element in the order of the structure's list, and are given only where an element's atoms differ by 0.05 e or more.", "A Bader charge is not an oxidation state: in a salt it's usually smaller, and in an alloy it also counts how the atoms share the space.", "Our own script averages the atoms' charges, and gives any maximum of the density on a bond between two like atoms of a non-metal or metalloid to those atoms.", "Electrons between the atoms, as in an electride, count as an atom's unless the density has a maximum there."], "values": {"mean_charges_e": {"Ca": 1.39, "Ge": -0.93, "N": -1.86}, "charges_of_unlike_sites_e": {"Ca1": 1.36, "Ca2": 1.43, "Ca3": 1.35, "Ca4": 1.43, "Ge1": 0.11, "Ge2": -1.13, "Ge3": -1.25}, "mean_basin_volumes_Å3": {"Ca": 14.5, "Ge": 31.1, "N": 19.4}}, "structure": {"origin_choice": 2, "cell": {"a": 3.844, "b": 17.056, "c": 8.586}, "sites": [["Ca", "2a", 0.25, 0.25, 0.2345], ["Ca", "2b", 0.25, 0.75, 0.1678], ["Ca", "4e", 0.25, 0.0657, 0.885], ["Ca", "4e", 0.25, 0.6098, 0.4579], ["Ge", "2a", 0.25, 0.25, 0.5697], ["Ge", "4e", 0.25, 0.0538, 0.2673], ["Ge", "4e", 0.25, 0.6211, 0.8611], ["N", "4e", 0.25, 0.1639, 0.7075]], "relaxed_in": "r²SCAN", "starting_structure": "a guess, made by putting other elements into another crystal's structure, and relaxing or resizing it with learned potentials"}, "ground_state": {"method": "r²SCAN", "program": "our DFT code", "energy_above_hull_meV_per_atom": 10, "magnetic_order": "none"}, "run_times": {"this_property": ["Our DFT code, r²SCAN single point with Bader charges (26 atoms, 144 k-points): 24 s on 16 vCPUs (AMD EPYC)."]}}